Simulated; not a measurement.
{"formula": "Ba4YSbO8", "space_group": "Cmmm", "property": "infrared spectrum", "method": {"name": "r²SCAN, from the harmonic vibrations at Γ and the Born charges", "program": "dft", "known_error": "In our tests of r²SCAN on 200 measured infrared and Raman lines of 41 crystals, half of the frequencies were within 1.6% and nine in ten within 7%, soft ones worst, but no intensity was compared with a measurement."}, "notes": ["By symmetry, the optical modes are 6Ag + 5B1g + 2B2g + 5B3g, seen in Raman spectra alone; 7B1u + 6B2u + 7B3u, seen in infrared spectra alone; and Au, seen in neither.", "Only a few kinds of bond are examined in naming a mode's motion, so it may also stretch others.", "The lines are at their harmonic, transverse frequencies, and a negative one is imaginary. Stability away from Γ wasn't calculated. Intensities are areas, averaged over directions and for a mole of the formula as it's written. A relative one has the largest as 100, and is null where symmetry forbids the line. Brackets give the direction of the field that is absorbed. Only the main shares of the kinetic energy are given.", "The values leave out spin–orbit coupling.", "The remaining notes are on the crystal's structure and ground state.", "The gap in r²SCAN is typically 20 to 30% too narrow, by our tests."], "caution": "Some of these results are doubtful; see the notes after them.", "values": {"infrared_active_lines": 20, "strongest_line_cm-1": null, "as_calculated_for_the_unstable_structure": {"strongest_line_cm-1": 339, "its_intensity_km_per_mol": 2625, "total_intensity_km_per_mol": 10787, "highest_polar_longitudinal_frequency_cm-1": 695, "lines": [{"frequency_cm-1": -46, "symmetry": "B3g", "relative_intensity": null, "raman_active": true, "kinetic_energy": "O 63%, Ba 37%"}, {"frequency_cm-1": 33, "symmetry": "B1u (∥ c)", "relative_intensity": 19, "raman_active": false, "kinetic_energy": "Ba 56%, O 41%"}, {"frequency_cm-1": 61, "symmetry": "B3u (∥ a)", "relative_intensity": 10, "raman_active": false, "kinetic_energy": "Ba 71%, O 27%"}, {"frequency_cm-1": 68, "symmetry": "B1g", "relative_intensity": null, "raman_active": true, "kinetic_energy": "Ba 73%, O 27%"}, {"frequency_cm-1": 87, "symmetry": "B1g", "relative_intensity": null, "raman_active": true, "kinetic_energy": "Ba 94%"}, {"frequency_cm-1": 87, "symmetry": "B3g", "relative_intensity": null, "raman_active": true, "kinetic_energy": "Ba 92%"}, {"frequency_cm-1": 100, "symmetry": "B2u (∥ b)", "relative_intensity": 0, "raman_active": false, "kinetic_energy": "Ba 96%"}, {"frequency_cm-1": 105, "symmetry": "B3u (∥ a)", "relative_intensity": 23, "raman_active": false, "kinetic_energy": "Ba 47%, O 34%"}, {"frequency_cm-1": 109, "symmetry": "B3g", "relative_intensity": null, "raman_active": true, "kinetic_energy": "Ba 68%, O 32%"}, {"frequency_cm-1": 117, "symmetry": "B1u (∥ c)", "relative_intensity": 13, "raman_active": false, "kinetic_energy": "Ba 56%, O 19%"}, {"frequency_cm-1": 119, "symmetry": "Ag", "relative_intensity": null, "raman_active": true, "kinetic_energy": "Ba 100%"}, {"frequency_cm-1": 125, "symmetry": "B2g", "relative_intensity": null, "raman_active": true, "kinetic_energy": "O 100%", "motion": "turns SbO₆ groups"}, {"frequency_cm-1": 143, "symmetry": "B2u (∥ b)", "relative_intensity": 23, "raman_active": false, "kinetic_energy": "Sb 37%, Ba 33%, O 28%", "motion": "shifts SbO₆ groups"}, {"frequency_cm-1": 150, "symmetry": "B3u (∥ a)", "relative_intensity": 0, "raman_active": false, "kinetic_energy": "O 57%, Sb 27%"}, {"frequency_cm-1": 152, "symmetry": "Ag", "relative_intensity": null, "raman_active": true, "kinetic_energy": "Ba 100%"}, {"frequency_cm-1": 159, "symmetry": "B1g", "relative_intensity": null, "raman_active": true, "kinetic_energy": "O 75%, Ba 25%", "motion": "turns SbO₆ groups"}, {"frequency_cm-1": 172, "symmetry": "B1u (∥ c)", "relative_intensity": 3, "raman_active": false, "kinetic_energy": "O 57%, Sb 23%, Ba 19%"}, {"frequency_cm-1": 192, "symmetry": "B3g", "relative_intensity": null, "raman_active": true, "kinetic_energy": "O 97%"}, {"frequency_cm-1": 204, "symmetry": "B1g", "relative_intensity": null, "raman_active": true, "kinetic_energy": "O 92%"}, {"frequency_cm-1": 205, "symmetry": "B2u (∥ b)", "relative_intensity": 0, "raman_active": false, "kinetic_energy": "Y 76%"}, {"frequency_cm-1": 221, "symmetry": "B3u (∥ a)", "relative_intensity": 23, "raman_active": false, "kinetic_energy": "Y 52%, O 45%"}, {"frequency_cm-1": 227, "symmetry": "B1u (∥ c)", "relative_intensity": 20, "raman_active": false, "kinetic_energy": "Y 54%, O 42%"}, {"frequency_cm-1": 259, "symmetry": "B1u (∥ c)", "relative_intensity": 18, "raman_active": false, "kinetic_energy": "O 86%", "motion": "bends SbO₆ groups"}, {"frequency_cm-1": 260, "symmetry": "B3u (∥ a)", "relative_intensity": 15, "raman_active": false, "kinetic_energy": "O 84%", "motion": "bends SbO₆ groups"}, {"frequency_cm-1": 269, "symmetry": "Au", "relative_intensity": null, "raman_active": false, "kinetic_energy": "O 100%", "motion": "bends SbO₆ groups"}, {"frequency_cm-1": 339, "symmetry": "B2u (∥ b)", "relative_intensity": 100, "raman_active": false, "kinetic_energy": "O 66%, Sb 25%", "motion": "bends SbO₆ groups"}, {"frequency_cm-1": 348, "symmetry": "B3u (∥ a)", "relative_intensity": 20, "raman_active": false, "kinetic_energy": "Sb 45%, O 44%", "motion": "bends SbO₆ groups"}, {"frequency_cm-1": 349, "symmetry": "B1u (∥ c)", "relative_intensity": 17, "raman_active": false, "kinetic_energy": "O 47%, Sb 41%", "motion": "bends SbO₆ groups"}, {"frequency_cm-1": 353, "symmetry": "B3g", "relative_intensity": null, "raman_active": true, "kinetic_energy": "O 100%", "motion": "bends SbO₆ groups"}, {"frequency_cm-1": 356, "symmetry": "B1g", "relative_intensity": null, "raman_active": true, "kinetic_energy": "O 100%", "motion": "bends SbO₆ groups"}, {"frequency_cm-1": 392, "symmetry": "Ag", "relative_intensity": null, "raman_active": true, "kinetic_energy": "O 100%", "motion": "bends SbO₆ groups"}, {"frequency_cm-1": 424, "symmetry": "B2u (∥ b)", "relative_intensity": 6, "raman_active": false, "kinetic_energy": "O 92%", "motion": "stretches Y–O"}, {"frequency_cm-1": 462, "symmetry": "Ag", "relative_intensity": null, "raman_active": true, "kinetic_energy": "O 100%", "motion": "stretches Y–O"}, {"frequency_cm-1": 503, "symmetry": "B2u (∥ b)", "relative_intensity": 21, "raman_active": false, "kinetic_energy": "O 95%", "motion": "stretches Sb–O antisymmetrically"}, {"frequency_cm-1": 516, "symmetry": "Ag", "relative_intensity": null, "raman_active": true, "kinetic_energy": "O 100%", "motion": "stretches Sb–O"}, {"frequency_cm-1": 589, "symmetry": "B2g", "relative_intensity": null, "raman_active": true, "kinetic_energy": "O 100%", "motion": "stretches Sb–O antisymmetrically"}, {"frequency_cm-1": 630, "symmetry": "B1u (∥ c)", "relative_intensity": 40, "raman_active": false, "kinetic_energy": "O 93%", "motion": "stretches Sb–O antisymmetrically"}, {"frequency_cm-1": 632, "symmetry": "B3u (∥ a)", "relative_intensity": 39, "raman_active": false, "kinetic_energy": "O 93%", "motion": "stretches Sb–O antisymmetrically"}, {"frequency_cm-1": 744, "symmetry": "Ag", "relative_intensity": null, "raman_active": true, "kinetic_energy": "O 100%", "motion": "stretches Sb–O"}]}}, "structure": {"cell": {"a": 5.933, "b": 13.514, "c": 5.962}, "sites": [["Ba", "4i", 0, 0.3528, 0], ["Ba", "4j", 0, 0.1482, 0.5], ["Y", "2a", 0, 0, 0], ["Sb", "2c", 0.5, 0, 0.5], ["O", "4i", 0, 0.1661, 0], ["O", "4j", 0, 0.3495, 0.5], ["O", "8o", 0.2616, 0, 0.2672]], "relaxed_in": "r²SCAN", "starting_structure": "a guess, made by putting other elements into another crystal's structure, and relaxing or resizing it with learned potentials"}, "ground_state": {"method": "r²SCAN", "program": "dft", "energy_above_hull_meV_per_atom": 0, "magnetic_order": "none"}, "notes_on_the_results": {"notes": ["No line or strength counts as a value, since the structure is unstable.", "The Born charges, as means over directions and each element's atoms, are 2.66 for Ba, 4.07 for Y, 4.71 for Sb and −2.43 for O. A line's dipole needn't follow from the mean Born charges, since their principal values run from −3.45 to −1.90 for O.", "An imaginary frequency means that in r²SCAN the crystal would distort along that vibration. Moving the atoms along the vibration at 46i cm⁻¹ would lower the space group to C2/m.", "The polar mode at 33 cm⁻¹ is so soft that a small error in the forces would move it far."]}, "run_times": {"this_property": ["r²SCAN DFPT Γ-point phonons, permittivity and Born charges with their ground state (14 atoms, 36 k-points, further k-points of its own for the field's response): 33 s on 16 vCPUs (AMD EPYC)."]}}